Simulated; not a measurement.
{"material": "Fm-3m PtIn₂(110) on P-3m1 HfS₂(0001)", "family": "metals on semiconductors and insulators", "design": {"substrate": "HfS2", "film": "PtIn2", "fit": 1}, "method": "One abrupt interface between two stoichiometric slabs in vacuum, at 0 K, with the film strained to the substrate. Indices are on the axes of each space group's standard setting. Each crystal was relaxed beforehand in r²SCAN+rVV10 in VASP. The learned potential PET-MAD ranked its faces and endings, and with D3 chose the arrangement, and but for magnetic metals and some other magnets set the film's thinning and inner displacements and each slab's far face, which DFT holds as they are. r²SCAN+rVV10 in our DFT code (PAW, 480 eV, dipole correction) relaxed up to 6 Å on each side of the interface, and the same atoms of each slab alone, for up to three pairs of endings. The values are those of the pair with the highest work of separation less the cost of its two cuts, which is the potential's less what the bare slabs gain in DFT. Band edges are those of the unstrained bulk crystals in HSE06, plus any spin–orbit shift from r²SCAN in VASP, lined up by the atoms' potentials in each slab's middle, and followed to the interface along any field there.", "check_against_measurements": {"summary": "The barriers were compared with published measurements on 249 pairs, whatever face was measured and with a pair's two barriers related by its measured gap, and were 0.45 eV off for electrons and 0.53 for holes (root mean square), with the largest misses on wide gaps. Their differences between two substrates under one metal beat predicting none, though for electrons only narrowly without the gaps of over 5 eV, but those between two metals on one substrate didn't: they were 0.44 eV off against 0.38, though 70% of those measured at 0.2 eV or more had the right sign. The works were compared with those of 62 pairs, mostly from liquid drops on ceramics or glass and then raised by 28% (the median by which the solid metals' calculated surface energies exceed their liquids' measured surface tensions), and were 0.76 J/m² too high on average, most of all on nitrides, SiC and diamond, and their differences were worse than predicting none (1.04 against 0.54 J/m²). The dipole is unchecked. Where two metals' barriers were calculated to differ by 0.65 eV or more, the measured difference was typically a third of that, so a ranking of metals is the calculation's, and may not hold in real contacts. The 25 electron barriers that were calculated at 0.6 eV or less, with 1.5 eV or more for holes, were 0.5 eV too low on average. About a fifth of the library was added after this comparison: most of its magnets, ordered alloys and semimetals, every crystal of over 24 atoms, and those with Pr, Nd or a noble gas. Eleven electron barriers with those metals, seven of them Cr's, were then 0.77 eV off, or 0.43 without Cr on BN, which was 2.2 eV too low. Three more were stopped unfinished.", "properties": {"electron barrier": {"bar": "missed, with an error in a change of substrate of 0.63 eV, against a bar of 0.40 and 1.31 for predicting no change", "least_change_taken_as_resolved": "0.65 eV"}, "hole barrier": {"bar": "missed, with an error in a change of substrate of 0.80 eV, against a bar of 0.40 and 1.71 for predicting no change", "least_change_taken_as_resolved": "0.8 eV"}}, "failed": {"a barrier's change between two metals on one substrate": "an error of 0.44 eV, against a bar of 0.40 and 0.38 for predicting no change", "work of separation": "an error in a change of 1.04 J/m², against a bar of 0.45 and 0.54 for predicting no change"}}, "known_limit": "Against measurements of liquid metals on crystals with a gap, this method's works of separation did worse than predicting no change. They are those of ideal, clean faces, and can be many times the measured ones, above all on diamond, SiC and nitrides.", "warnings": ["Nothing tests how far the two crystals would react in time, or whether this interface could be grown. Other faces, endings or oxygen contents can give very different values."], "caution": "Some of these results are doubtful; see the notes after them.", "substrate": {"formula": "HfS2", "space_group": "P-3m1", "lattice_lengths_A": [3.63, 3.63, 5.885], "face": "(0001)", "cells_in_the_ending": 1, "outer_planes_before_relaxing": "S, Hf at 1.4 Å, S at 2.9 Å", "on_the_relaxed_bare_face": "each element's outermost atom lies at a depth of 0.0 Å for S and 1.4 Å for Hf", "hse06_gap_eV": 1.85, "r2scan_rvv10_gap_without_spin_orbit_coupling_eV": 1.33, "spin_orbit_coupling_included": true, "bare_ionisation_energy_eV": 6.81, "bare_electron_affinity_eV": 4.96}, "film": {"formula": "PtIn2", "space_group": "Fm-3m", "lattice_lengths_A": [6.387, 6.387, 6.387], "face": "(110)", "cells_in_the_ending": 1, "outer_planes_before_relaxing": "PtIn₂, PtIn₂ at 2.3 Å", "on_the_relaxed_bare_face": "each element's outermost atom lies at a depth of 0.0 Å for In and 0.2 Å for Pt", "note": "The lattice lengths are the unstrained crystal's, and the bare levels the strained film's.", "bare_work_function_eV": 4.49}, "fit": "4 cells of PtIn₂(110) on 10 of HfS₂(0001), with [001] along [1-100], in 114.1 Å² and 192 atoms; the film is strained by +0.5% and −1.6% in the plane and +0.8% along its normal", "values": {"electron_barrier_eV": 0.23, "hole_barrier_eV": 1.62, "work_of_separation_J_per_m2": 0.54, "shortest_distance_across_A": 2.43, "interface_dipole_eV": -0.7}, "standard_errors": {"electron_barrier_eV": 0.2, "hole_barrier_eV": 0.2, "interface_dipole_eV": 0.2}, "definitions": {"electron_barrier_eV": "The substrate's conduction edge less the Fermi level.", "hole_barrier_eV": "The Fermi level less the substrate's valence edge.", "work_of_separation_J_per_m2": "The energy to part the interface into two relaxed slabs, with the film still strained.", "shortest_distance_across_A": "The shortest distance between an atom of the substrate and one of the film.", "interface_dipole_eV": "How far joining raises the film's levels against the substrate's, from where a common vacuum level puts them.", "standard_errors": "Rough allowances for tied endings, a field in a slab, charge in r²SCAN's bands or a semimetal's gap on the k-mesh. They aren't statistical, and leave out the method's own error."}, "search": ["the learned potential PET-MAD, with D3's dispersion, relaxed 32 placings, and has a work of separation of 0.70 J/m² for this one", "HfS₂ ends, before relaxing and in one cell of its face, in S, Hf at 1.4 Å, S at 2.9 Å", "PtIn₂ ends, before relaxing and in one cell of its face, in PtIn₂, PtIn₂ at 2.3 Å"], "other_endings": [], "bonding": "shortest distance across 2.43 Å (Pt–S, the film's atom first); contacts within 1.17 times their covalent radii and 0.7 Å of both atoms' shortest: Pt–S 2.6 per nm² at 2.43–2.55 Å", "structure": {"cell_A": [[0.0, 6.287, 0.0], [-18.149, 0.0, 0.0], [0.0, 0.0, 48.0]], "symbols": "S Hf S S Hf S S Hf S S Hf S S Hf S S Hf S S Hf S S Hf S S Hf S S Hf S S Hf S S Hf S S Hf S S Hf S S Hf S S Hf S S Hf S S Hf S S Hf S S Hf S S Hf S S Hf S S Hf S S Hf S S Hf S S Hf S S Hf S S Hf S S Hf S S Hf S S Hf S S Hf S S Hf S S Hf S S Hf S S Hf S S Hf S S Hf S S Hf S S Hf S Pt In In Pt In In Pt In In Pt In In Pt In In Pt In In Pt In In Pt In In Pt In In Pt In In Pt In In Pt In In Pt In In Pt In In Pt In In Pt In In Pt In In Pt In In Pt In In Pt In In Pt In In Pt In In Pt In In Pt In In", "substrate_atoms": 120, "positions_from_the_learned_potential_A": [[-12.71, 1.04, 6.79], [-14.52, 6.27, 8.23], [-14.52, 2.09, 9.66], [-12.7, 1.05, 12.68], [-14.52, -0.0, 14.11], [-14.52, 2.1, 15.55], [-12.7, 1.05, 18.56], [-14.52, -0.0, 20.0], [-14.52, 2.1, 21.43], [-12.76, 1.06, 24.22], [-14.48, 0.01, 25.73], [-14.4, 2.09, 27.26], [-14.52, 4.18, 6.79], [-16.34, 3.13, 8.23], [-16.34, 5.23, 9.66], [-14.52, 4.19, 12.68], [-16.33, 3.14, 14.11], [-16.33, 5.24, 15.55], [-14.52, 4.19, 18.56], [-16.33, 3.14, 20.0], [-16.33, 5.24, 21.43], [-14.6, 4.18, 24.34], [-16.27, 3.14, 25.89], [-16.18, 5.26, 27.37], [-9.08, 1.04, 6.79], [-10.89, 6.27, 8.23], [-10.89, 2.09, 9.66], [-9.07, 1.05, 12.68], [-10.89, -0.0, 14.11], [-10.89, 2.1, 15.55], [-9.07, 1.05, 18.56], [-10.89, -0.0, 20.0], [-10.89, 2.1, 21.43], [-9.03, 1.05, 24.21], [-10.89, 0.01, 25.57], [-10.89, 2.08, 27.11], [-10.89, 4.18, 6.79], [-12.71, 3.13, 8.23], [-12.71, 5.23, 9.66], [-10.89, 4.19, 12.68], [-12.7, 3.14, 14.11], [-12.7, 5.24, 15.55], [-10.89, 4.19, 18.56], [-12.7, 3.14, 20.0], [-12.7, 5.24, 21.43], [-10.9, 4.17, 24.19], [-12.68, 3.14, 25.64], [-12.62, 5.24, 27.09], [-5.45, 1.04, 6.79], [-7.27, 6.27, 8.23], [-7.26, 2.09, 9.66], [-5.44, 1.05, 12.68], [-7.26, -0.0, 14.11], [-7.26, 2.1, 15.55], [-5.44, 1.05, 18.56], [-7.26, -0.0, 20.0], [-7.26, 2.1, 21.43], [-5.39, 1.06, 24.44], [-7.3, 0.01, 25.72], [-7.39, 2.09, 27.25], [-7.26, 4.18, 6.79], [-9.08, 3.13, 8.23], [-9.08, 5.23, 9.66], [-7.26, 4.19, 12.68], [-9.07, 3.14, 14.11], [-9.07, 5.24, 15.55], [-7.26, 4.19, 18.56], [-9.07, 3.14, 20.0], [-9.07, 5.24, 21.43], [-7.19, 4.18, 24.33], [-9.11, 3.14, 25.64], [-9.16, 5.23, 27.08], [-1.82, 1.04, 6.79], [-3.64, 6.27, 8.23], [-3.63, 2.09, 9.66], [-1.81, 1.05, 12.68], [-3.63, 6.29, 14.11], [-3.63, 2.1, 15.55], [-1.81, 1.05, 18.56], [-3.63, 6.29, 20.0], [-3.63, 2.1, 21.43], [-1.82, 1.05, 24.56], [-3.67, 6.28, 25.94], [-3.7, 2.11, 27.44], [-3.63, 4.18, 6.79], [-5.45, 3.13, 8.23], [-5.45, 5.23, 9.66], [-3.63, 4.19, 12.68], [-5.44, 3.14, 14.11], [-5.44, 5.24, 15.55], [-3.63, 4.19, 18.56], [-5.44, 3.14, 20.0], [-5.44, 5.24, 21.43], [-3.61, 4.19, 24.55], [-5.51, 3.14, 25.88], [-5.6, 5.26, 27.36], [-16.34, 1.04, 6.79], [-0.01, 6.27, 8.23], [-0.0, 2.09, 9.66], [-16.33, 1.05, 12.68], [0.0, 0.0, 14.11], [-0.0, 2.1, 15.55], [-16.33, 1.05, 18.56], [0.0, 0.0, 20.0], [-0.0, 2.1, 21.43], [-16.39, 1.06, 24.45], [-18.11, 6.28, 25.94], [-18.09, 2.11, 27.45], [-0.0, 4.18, 6.79], [-1.82, 3.13, 8.23], [-1.82, 5.23, 9.66], [-0.0, 4.19, 12.68], [-1.81, 3.14, 14.11], [-1.81, 5.24, 15.55], [-0.0, 4.19, 18.56], [-1.81, 3.14, 20.0], [-1.81, 5.24, 21.43], [-0.02, 4.19, 24.55], [-1.82, 3.14, 25.98], [-1.82, 5.26, 27.43], [-8.64, 2.22, 41.08], [-6.37, 3.75, 41.2], [-6.37, 0.68, 41.21], [-6.37, 5.36, 38.93], [-8.64, 0.64, 38.89], [-8.64, 3.8, 38.9], [-8.64, 2.22, 36.65], [-6.37, 3.8, 36.65], [-6.37, 0.65, 36.65], [-6.38, 5.36, 34.4], [-8.64, 0.66, 34.37], [-8.64, 3.79, 34.37], [-8.63, 2.23, 32.07], [-6.37, 3.81, 32.12], [-6.38, 0.61, 32.1], [-6.29, 5.35, 29.81], [-8.59, 0.63, 29.83], [-8.6, 3.86, 29.86], [-13.18, 2.22, 41.08], [-10.91, 3.75, 41.2], [-10.91, 0.68, 41.21], [-10.91, 5.36, 38.93], [-13.18, 0.64, 38.89], [-13.18, 3.8, 38.9], [-13.18, 2.22, 36.65], [-10.91, 3.8, 36.65], [-10.91, 0.65, 36.65], [-10.91, 5.37, 34.39], [-13.18, 0.66, 34.37], [-13.17, 3.79, 34.37], [-13.18, 2.22, 32.07], [-10.91, 3.79, 32.14], [-10.91, 0.67, 32.15], [-10.91, 5.39, 29.95], [-13.23, 0.64, 29.84], [-13.22, 3.87, 29.88], [-17.72, 2.22, 41.08], [-15.45, 3.75, 41.2], [-15.45, 0.68, 41.21], [-15.45, 5.36, 38.93], [-17.72, 0.64, 38.89], [-17.71, 3.8, 38.9], [-17.71, 2.22, 36.65], [-15.44, 3.8, 36.65], [-15.44, 0.65, 36.65], [-15.44, 5.36, 34.4], [-17.71, 0.64, 34.4], [-17.7, 3.79, 34.39], [-17.7, 2.2, 32.15], [-15.45, 3.81, 32.12], [-15.44, 0.61, 32.1], [-15.53, 5.35, 29.81], [-17.77, 0.62, 29.95], [-17.76, 3.81, 29.99], [-4.1, 2.22, 41.08], [-1.84, 3.75, 41.2], [-1.84, 0.68, 41.21], [-1.83, 5.36, 38.93], [-4.1, 0.64, 38.89], [-4.1, 3.8, 38.9], [-4.1, 2.22, 36.65], [-1.83, 3.8, 36.65], [-1.83, 0.65, 36.65], [-1.84, 5.36, 34.42], [-4.11, 0.64, 34.4], [-4.11, 3.79, 34.39], [-4.12, 2.2, 32.15], [-1.83, 3.78, 32.18], [-1.83, 0.61, 32.15], [-1.83, 5.33, 29.86], [-4.05, 0.62, 29.94], [-4.06, 3.81, 29.99]], "relaxed_positions_A": [[-12.71, 1.04, 6.79], [-14.52, 6.27, 8.23], [-14.52, 2.09, 9.66], [-12.7, 1.05, 12.68], [-14.52, 0.0, 14.11], [-14.52, 2.1, 15.55], [-12.7, 1.05, 18.56], [-14.52, 0.0, 20.0], [-14.52, 2.1, 21.43], [-12.75, 1.05, 24.26], [-14.51, -0.0, 25.74], [-14.42, 2.09, 27.28], [-14.52, 4.18, 6.79], [-16.34, 3.13, 8.23], [-16.34, 5.23, 9.66], [-14.52, 4.19, 12.68], [-16.33, 3.14, 14.11], [-16.33, 5.24, 15.55], [-14.52, 4.19, 18.56], [-16.33, 3.14, 20.0], [-16.33, 5.24, 21.43], [-14.58, 4.18, 24.35], [-16.29, 3.15, 25.9], [-16.2, 5.27, 27.37], [-9.08, 1.04, 6.79], [-10.89, 6.27, 8.23], [-10.89, 2.09, 9.66], [-9.07, 1.05, 12.68], [-10.89, 0.0, 14.11], [-10.89, 2.1, 15.55], [-9.07, 1.05, 18.56], [-10.89, 0.0, 20.0], [-10.89, 2.1, 21.43], [-9.04, 1.05, 24.25], [-10.89, 0.01, 25.61], [-10.89, 2.07, 27.15], [-10.89, 4.18, 6.79], [-12.71, 3.13, 8.23], [-12.71, 5.23, 9.66], [-10.89, 4.19, 12.68], [-12.7, 3.14, 14.11], [-12.7, 5.24, 15.55], [-10.89, 4.19, 18.56], [-12.7, 3.14, 20.0], [-12.7, 5.24, 21.43], [-10.89, 4.17, 24.23], [-12.69, 3.14, 25.68], [-12.64, 5.24, 27.12], [-5.45, 1.04, 6.79], [-7.27, 6.27, 8.23], [-7.26, 2.09, 9.66], [-5.44, 1.05, 12.68], [-7.26, 0.0, 14.11], [-7.26, 2.1, 15.55], [-5.44, 1.05, 18.56], [-7.26, 0.0, 20.0], [-7.26, 2.1, 21.43], [-5.39, 1.07, 24.45], [-7.28, -0.0, 25.73], [-7.37, 2.09, 27.27], [-7.26, 4.18, 6.79], [-9.08, 3.13, 8.23], [-9.08, 5.23, 9.66], [-7.26, 4.19, 12.68], [-9.07, 3.14, 14.11], [-9.07, 5.24, 15.55], [-7.26, 4.19, 18.56], [-9.07, 3.14, 20.0], [-9.07, 5.24, 21.43], [-7.2, 4.18, 24.34], [-9.1, 3.14, 25.68], [-9.14, 5.24, 27.12], [-1.82, 1.04, 6.79], [-3.64, 6.27, 8.23], [-3.63, 2.09, 9.66], [-1.81, 1.05, 12.68], [-3.63, 6.29, 14.11], [-3.63, 2.1, 15.55], [-1.81, 1.05, 18.56], [-3.63, 6.29, 20.0], [-3.63, 2.1, 21.43], [-1.82, 1.06, 24.56], [-3.66, 6.27, 25.93], [-3.69, 2.12, 27.45], [-3.63, 4.18, 6.79], [-5.45, 3.13, 8.23], [-5.45, 5.23, 9.66], [-3.63, 4.19, 12.68], [-5.44, 3.14, 14.11], [-5.44, 5.24, 15.55], [-3.63, 4.19, 18.56], [-5.44, 3.14, 20.0], [-5.44, 5.24, 21.43], [-3.61, 4.19, 24.54], [-5.49, 3.15, 25.89], [-5.59, 5.27, 27.36], [-16.34, 1.04, 6.79], [-0.01, 6.27, 8.23], [-0.0, 2.09, 9.66], [-16.33, 1.05, 12.68], [0.0, 0.0, 14.11], [0.0, 2.1, 15.55], [-16.33, 1.05, 18.56], [0.0, 0.0, 20.0], [0.0, 2.1, 21.43], [-16.4, 1.07, 24.45], [-18.13, 6.27, 25.94], [-18.1, 2.12, 27.46], [-0.0, 4.18, 6.79], [-1.82, 3.13, 8.23], [-1.82, 5.23, 9.66], [0.0, 4.19, 12.68], [-1.81, 3.14, 14.11], [-1.81, 5.24, 15.55], [0.0, 4.19, 18.56], [-1.81, 3.14, 20.0], [-1.81, 5.24, 21.43], [-0.03, 4.19, 24.54], [-1.82, 3.14, 25.99], [-1.82, 5.28, 27.44], [-8.64, 2.21, 41.1], [-6.37, 3.75, 41.22], [-6.37, 0.68, 41.22], [-6.37, 5.36, 38.94], [-8.64, 0.63, 38.91], [-8.64, 3.8, 38.91], [-8.64, 2.22, 36.66], [-6.37, 3.79, 36.66], [-6.37, 0.64, 36.66], [-6.39, 5.36, 34.39], [-8.64, 0.66, 34.38], [-8.64, 3.79, 34.39], [-8.63, 2.23, 32.1], [-6.37, 3.8, 32.12], [-6.38, 0.63, 32.11], [-6.29, 5.35, 29.82], [-8.59, 0.63, 29.87], [-8.61, 3.85, 29.88], [-13.18, 2.21, 41.1], [-10.91, 3.75, 41.22], [-10.91, 0.68, 41.22], [-10.91, 5.36, 38.94], [-13.18, 0.63, 38.91], [-13.18, 3.8, 38.91], [-13.18, 2.22, 36.66], [-10.91, 3.79, 36.66], [-10.91, 0.64, 36.66], [-10.91, 5.37, 34.39], [-13.18, 0.66, 34.38], [-13.17, 3.79, 34.39], [-13.19, 2.23, 32.1], [-10.91, 3.79, 32.14], [-10.91, 0.68, 32.15], [-10.91, 5.4, 29.97], [-13.23, 0.63, 29.88], [-13.21, 3.85, 29.88], [-17.72, 2.21, 41.1], [-15.45, 3.75, 41.22], [-15.45, 0.68, 41.22], [-15.45, 5.36, 38.94], [-17.72, 0.63, 38.91], [-17.71, 3.8, 38.91], [-17.71, 2.22, 36.66], [-15.44, 3.79, 36.66], [-15.45, 0.64, 36.66], [-15.43, 5.36, 34.4], [-17.7, 0.63, 34.41], [-17.7, 3.79, 34.41], [-17.71, 2.2, 32.18], [-15.45, 3.8, 32.13], [-15.44, 0.63, 32.12], [-15.53, 5.35, 29.82], [-17.76, 0.62, 29.97], [-17.75, 3.79, 30.0], [-4.1, 2.21, 41.1], [-1.84, 3.75, 41.22], [-1.84, 0.68, 41.22], [-1.83, 5.36, 38.94], [-4.1, 0.63, 38.91], [-4.1, 3.8, 38.91], [-4.1, 2.22, 36.66], [-1.83, 3.79, 36.66], [-1.83, 0.64, 36.66], [-1.83, 5.36, 34.42], [-4.11, 0.63, 34.41], [-4.11, 3.79, 34.41], [-4.11, 2.2, 32.18], [-1.83, 3.78, 32.18], [-1.83, 0.62, 32.16], [-1.83, 5.32, 29.87], [-4.05, 0.62, 29.97], [-4.06, 3.79, 30.0]], "largest_force_eV_per_A": 0.028}, "notes_on_the_results": {"warnings": ["The Fermi level has reached r²SCAN's own conduction band, whose carriers hold it back, so the barriers are less sure. The edges are read just behind the relaxed atoms."]}, "run_times": ["structure search with the learned potential PET-MAD and D3 (192 atoms): 120 s on 16 vCPUs (Intel Xeon).", "r²SCAN+rVV10 potentials and edges of a bulk crystal in our DFT code (3 atoms): 5 s on 16 vCPUs (AMD EPYC).", "HSE06 band edges of a bulk crystal in our DFT code (3 atoms): 8 s on 16 vCPUs (AMD EPYC).", "r²SCAN+rVV10 relaxation of a slab in our DFT code, 3 runs (72 to 192 atoms): 72 to 1,631 s each on 16 vCPUs (AMD EPYC, Intel Xeon).", "r²SCAN+rVV10 single point of a slab in our DFT code (192 atoms): 515 s on 60 vCPUs (Intel Xeon).", "r²SCAN+rVV10 single point of a slab in our DFT code, 2 runs (72 to 120 atoms): 77 to 121 s each on 16 vCPUs (AMD EPYC, Intel Xeon)."]}